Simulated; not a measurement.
{"formula": "FrK5I6", "space_group": "C2/m", "property": "effective masses", "method": {"name": "r²SCAN+rVV10 without spin–orbit coupling or phonons, as the bare bands' conductivity masses, averaged over each edge's carriers at 300 K", "program": "The DFT code and BoltzTraP2 26.3.1", "known_error": "In our tests against HSE06 with spin–orbit coupling, r²SCAN's mean masses were 8% off for the electrons of 12 semiconductors and 13% off for the holes of nine, which were mostly too light."}, "notes": ["A carrier's mass is the harmonic mean over directions.", "The distance to the next band is the least at one k-point, among the states within 0.1 eV of the edge.", "Spin–orbit coupling on its heavy atoms can change the masses markedly.", "The remaining notes are on the crystal's structure and ground state.", "Nearly all the compounds of Fr from which the hull is built are copies of like elements' compounds, so a missing competing phase is likelier than usual.", "The gap of a halide in r²SCAN+rVV10 is typically 25 to 35% too narrow, by our tests.", "With spin–orbit coupling a gap in r²SCAN+rVV10 is usually too narrow, so it needn't be nearer the real one than the gap without."], "structure": {"cell": {"a": 8.779, "b": 15.186, "c": 8.76, "beta": 109.63}, "sites": [["Fr", "2a", 0, 0, 0], ["K", "2d", 0, 0.5, 0.5], ["K", "4g", 0, 0.3317, 0], ["K", "4h", 0, 0.1607, 0.5], ["I", "4i", 0.2664, 0, 0.7408], ["I", "8j", 0.2357, 0.3236, 0.7385]], "relaxed_in": "r²SCAN+rVV10", "starting_structure": "a guess, made by putting other elements into another crystal's structure, with its cell estimated from like compounds, by learned potentials and a fit to DFT's volumes"}, "values": {"electron_mass_mₑ": 0.34, "electron_density_of_states_mass_mₑ": 0.34, "effective_density_of_conduction_states_at_300_K_per_cm3": 4.9e+18, "conduction_bottom_at": "Γ", "distance_to_the_next_conduction_band_eV": 1.34, "hole_mass_mₑ": 2.7, "hole_masses_by_direction_mₑ": {"along [101]": 2.0, "along b": 2.9, "along [10−1]": 3.6}, "hole_density_of_states_mass_mₑ": 3.0, "effective_density_of_valence_states_at_300_K_per_cm3": 1.3e+20, "valence_top_at": "Γ", "distance_to_the_next_valence_band_eV": 0.0}, "ground_state": {"method": "r²SCAN+rVV10", "program": "dft", "energy_above_hull_meV_per_atom": 23, "magnetic_order": "none"}, "run_times": {"this_property": ["r²SCAN+rVV10 single point with band energies, 6 runs (12 atoms, 3×3×3 k-mesh): from 16 s (bands at 68 k-points) to 55 s (bands at 320 k-points) on 16 vCPUs, summing to 3.7 min.", "BoltzTraP2, band interpolation and Boltzmann transport (12 atoms, 12 bands, 434 irreducible k-points): 20 s on 4 vCPUs (AMD EPYC).", "Together these used 60 vCPU-minutes."]}}